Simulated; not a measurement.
{"property": "local vibrational modes of a defect", "host": "4H-SiC", "formula": "SiC", "defect": "B on a site of C paired with B on a site of Si", "symbol": "B_C–B_Si", "charge": "0", "space_group_of_the_host": "P6_3mc", "series": ["Local modes of B on a site of C paired with another defect, in 4H-SiC", "Local modes of B_C–B_Si in 4H-SiC, by charge", "Local modes of B_C–B_Si(0) across hosts"], "method": "Every value is calculated by DFT, and not measured, in the plane-wave PAW program VASP 6.6.1, and is in the meta-GGA r²SCAN unless it's under another method's name. The cell has 96 sites, on the lattice of r²SCAN in our DFT code, with one mean-value k-point, a cutoff of 500 eV and the PAW files B_GW, C_GW_new and Si. Each run began with a rough one in PBEsol. The form and spin that it starts from were the lowest at this charge in HSE06, in a search of many sites, shapes and spins in our DFT code, on an earlier build, in which this charge is stable for some Fermi levels. That leaves out states whose carrier spreads into the host's bands. Such a search misses a lower form in about 4% of cases. r²SCAN relaxed that start, and moved each light atom (B#2 and B#1) by ±0.02 Å along three axes. The other force constants began as the perfect supercell's in r²SCAN, with guessed springs for new bonds. Those that a local mode needs were then calculated, by further moves along it, until at least 95% of it lay along calculated moves. That analysis is by our own code. To compare methods, the screened hybrid HSE06 and the GGAs PBEsol and RPBE were each set to relax the defect in that cell, and to move it there along the highest of those modes, up to three (only the highest of a degenerate set), allowing for a small change in their shape. All keep that one lattice. Each method's own would change its values. There is no dispersion term, spin–orbit coupling, temperature or zero-point expansion of the lattice.", "lab_check": "For modes of heavier atoms, r²SCAN passed a check against 45 measured lines in semiconductors, with none in an oxide. It found no mode for one. Its harmonic values of the rest were 2.0% off on average and 9% at worst, and its changes between defects in one host were 8% off, with the right sign in 269 of the 270 that were over 3%. HSE06 was about 2% off, and PBEsol and RPBE 3 to 4% too low. Over both H and heavier atoms, 45 isotope shifts were 4.6% off. Most of the measured lines were read in abstracts, reviews and tables, and no mode in a gap of the host's bands was among them.", "known_error": "In 95 defects in oxides, nitrides and other crystals with wide gaps, a cell of about twice this size changed local modes by 0.5% on average and 2.6% at most, but for one that relaxed otherwise. A 2×2×2 k-mesh changed those of about 120 defects by 0.2% on average and 3% at most. Harder PAW files at 950 eV changed 115 defects' modes by 0.5% on average and 7% at most. Moving every atom changed three defects' by at most 0.2%. A mode near a band's edge can count as local in one cell and not in another, and one can be missed if it's weakly localised, above all in a gap, or if it lies mostly on a displaced neighbour. Under 1,000 cm⁻¹ HSE06's values, which come from its forces, are now and then rough. ", "definitions": "A local mode here lies outside the perfect crystal's phonon bands (over 1% above their top, or in a gap and 2.5% clear of them), and has at least 30% of its kinetic energy on the light atoms and their neighbours. The defect's other atoms may have modes of their own, which are given apart, and only where they were calculated and lie over 2% above the bands. The point group is that of the atoms within about 3 Å of the defect, to 0.05 Å. Modes that it makes degenerate are given as one, at their mean, since the cell's shape and its k-points can split them, and can lower the point group too. Wavenumbers are harmonic unless they're called anharmonic, and are for each element's commonest isotope. Whether a mode shows in infrared absorption or Raman scattering isn't calculated. A light atom's force constants and own wavenumbers are with every other atom held, along its three principal axes, and aren't lines of a spectrum. Its quartiles are those of the wavenumbers among which its kinetic energy along that axis is shared once all atoms move. Inside the host's bands these are rough, since they rest mostly on the perfect crystal's force constants, and are no sharp lines. A small v is a vacancy.", "structure_in_r²SCAN": {"shape": "One B lies on a 4-fold site of C, with 3 Si at 1.92 Å. One B lies 0.42 Å from a 4-fold site of Si, with 3 C at 1.64 to 1.65 Å. Those two atoms are 2.50 Å apart.", "point_group": "Cs", "atoms_Å": {"B#1": "0.000 0.000 0.000", "B#2": "-0.004 2.362 0.834", "C#3": "-1.415 2.789 0.120", "C#4": "1.409 2.783 0.119", "C#5": "-0.003 2.007 2.445", "Si#6": "1.621 -0.719 0.736", "Si#7": "-0.002 0.209 -1.912", "Si#8": "-1.627 -0.713 0.739"}, "largest_force_left_eV/Å": 0.009}, "electrons_in_r²SCAN": {"net_spin_μB": 0, "least_gap_within_one_spin_at_the_k_point_eV": 1.6, "energies_of_other_net_spins_above_it_unrelaxed_eV": {"2 μB": 1.26}}, "top_of_the_host's_phonon_bands_in_r²SCAN": "956 cm⁻¹, from the force constants of a perfect cell of 160 sites. Those lack the long-range field of the longest longitudinal optical waves, which may lie higher, or in a gap. Without that field a gap among the optical bands can also close, and a mode in it then isn't listed.", "local_modes": [{"r²SCAN_wavenumber_cm⁻¹": 691, "degeneracy": 1, "lies": "in the gap between the host's phonon bands, from 627 to 740 cm⁻¹", "motion": "It's mostly a motion of other atoms, with under a tenth of its kinetic energy on B#2 and B#1.", "shares_of_its_kinetic_energy": {"C#5": 0.33, "C#3": 0.25, "C#4": 0.13, "B#2": 0.04}, "moves_for_a_longest_of_1": {"B#1": "0.00 0.05 0.04", "B#2": "0.06 -0.29 0.18", "C#3": "-0.17 0.77 0.36", "C#4": "0.17 0.52 0.28", "C#5": "0.04 -0.97 -0.24", "Si#7": "-0.01 0.04 -0.05"}, "changes_of_bonds_with_those_moves": {"B#2–C#3": 0.4, "B#2–C#4": 0.27, "B#2–C#5": -0.26}, "isotopes_in_r²SCAN": [{"change": "¹⁰B in place of ¹¹B at B#2 and B#1", "wavenumber_cm⁻¹": 693, "shift_cm⁻¹": 1.3}], "by_method_cm⁻¹": {"r²SCAN": 691, "HSE06": 696, "PBEsol": 678, "RPBE": 684}, "methods'_range_as_%_of_their_mean": 2.6}, {"r²SCAN_wavenumber_cm⁻¹": 669, "degeneracy": 1, "lies": "in the gap between the host's phonon bands, from 627 to 740 cm⁻¹", "motion": "It's mostly a motion of other atoms, with under a tenth of its kinetic energy on B#2 and B#1.", "shares_of_its_kinetic_energy": {"C#4": 0.37, "C#3": 0.25, "B#2": 0.09}, "moves_for_a_longest_of_1": {"B#2": "-0.50 -0.08 0.03", "C#3": "-0.15 -0.79 -0.15", "C#4": "-0.11 0.97 0.23", "C#5": "-0.17 -0.10 -0.01", "Si#7": "0.06 0.00 -0.01"}, "changes_of_bonds_with_those_moves": {"B#2–C#3": -0.41, "B#2–C#4": 0.51}, "isotopes_in_r²SCAN": [{"change": "¹⁰B in place of ¹¹B at B#2 and B#1", "wavenumber_cm⁻¹": 671, "shift_cm⁻¹": 2.7}], "by_method_cm⁻¹": {"r²SCAN": 669, "HSE06": 671, "PBEsol": 654, "RPBE": 660}, "methods'_range_as_%_of_their_mean": 2.5}], "light_atoms_in_r²SCAN": [{"atom": "B#2", "neighbours_Å": {"C#3": 1.637, "C#4": 1.638, "C#5": 1.65}, "principal_axes": [{"axis": "0.99 -0.05 0.10", "force_constant_eV/Å²": 22.3, "own_wavenumber_cm⁻¹": 742, "quartiles_cm⁻¹": [530, 790, 940]}, {"axis": "-0.11 -0.29 0.95", "force_constant_eV/Å²": 21.4, "own_wavenumber_cm⁻¹": 727, "quartiles_cm⁻¹": [560, 770, 900]}, {"axis": "-0.02 -0.96 -0.29", "force_constant_eV/Å²": 13.7, "own_wavenumber_cm⁻¹": 582, "quartiles_cm⁻¹": [510, 560, 610]}]}, {"atom": "B#1", "neighbours_Å": {"Si#6": 1.92, "Si#7": 1.923, "Si#8": 1.924}, "principal_axes": [{"axis": "0.41 -0.30 0.86", "force_constant_eV/Å²": 26.7, "own_wavenumber_cm⁻¹": 812, "quartiles_cm⁻¹": [820, 900, 910]}, {"axis": "-0.91 -0.13 0.39", "force_constant_eV/Å²": 26.0, "own_wavenumber_cm⁻¹": 802, "quartiles_cm⁻¹": [790, 890, 890]}, {"axis": "0.01 0.95 0.32", "force_constant_eV/Å²": 6.68, "own_wavenumber_cm⁻¹": 406, "quartiles_cm⁻¹": [280, 350, 440]}]}], "bonds_by_method_Å": {"mean from B#2 to C#3, C#4 and C#5": {"r²SCAN": 1.642, "HSE06": 1.638, "PBEsol": 1.639, "RPBE": 1.64}, "mean from B#1 to Si#6, Si#7 and Si#8": {"r²SCAN": 1.922, "HSE06": 1.927, "PBEsol": 1.933, "RPBE": 1.93}}, "host_crystal": {"primitive_cell_Å": ["3.0779 0.0000 0.0000", "-1.5390 2.6655 0.0000", "0.0000 0.0000 10.0772"], "supercell_matrices": {"96 sites": [[4, 2, 0], [-2, 2, 0], [1, 2, 1]]}}, "run_times": ["r²SCAN relaxation, force constants and local modes, in VASP, in the small cell (96 atoms): 4,568 s on 16 vCPUs (AMD EPYC).", "HSE06 relaxation and displacements, in VASP, in the small cell (96 atoms): 1,334 s on 32 vCPUs (AMD EPYC).", "PBEsol relaxation and displacements, in VASP, in the small cell (96 atoms): 302 s on 16 vCPUs (Intel Xeon).", "RPBE relaxation and displacements, in VASP, in the small cell (96 atoms): 319 s on 16 vCPUs (AMD EPYC).", "r²SCAN single point at another spin, in VASP, in the small cell (96 atoms): 124 s on 16 vCPUs (AMD EPYC)."]}